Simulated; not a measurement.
{"series": "Competing phases: Ruddlesden–Popper Ca₅M₄O₁₃, stress-free", "what_changes": "M", "about": "These values are gathered from the members' own records, and the series may have further members that aren't given here. A pair of members is compared in the methods that have both. The methods disagree on it if two put it in opposite orders, each by more than any stated margin, and it's otherwise too close to tell if one is within that margin. Signs are counted likewise. A percentage is null where the mean size is within the margin. Agreement between methods doesn't show that they're right.", "quantities": [{"quantity": "its energy over the compounds into which it could split, in meV per formula unit", "methods_and_checks": ["DFT in VASP at 0 K, in small ordered cells, from structures that the learned potential PET-MAD proposed. Each functional has its own relaxations, but for HSE06, which is on the r²SCAN+rVV10 structures. For such cells it has no check against measurements."], "members": [{"member": "Hf", "r²SCAN+rVV10": 298.5, "PBEsol": 214.3, "LDA": 281.7, "HSE06": 192.1}, {"member": "Sn", "r²SCAN+rVV10": 169.1, "PBEsol": 79.7, "LDA": 154.9, "HSE06": 62.3}, {"member": "Ti", "r²SCAN+rVV10": 134.8, "PBEsol": 82.0, "LDA": 145.1, "HSE06": 58.5}, {"member": "Zr", "r²SCAN+rVV10": 290.4, "PBEsol": 207.9, "LDA": 277.1, "HSE06": 189.8}], "agreement": {"margin": 1.5, "all methods": {"on_each_member's_sign": {"agree": 4, "disagree": 0}, "on_each_pair's_order": {"agree": 5, "disagree": 1}}, "PBEsol against r²SCAN+rVV10": {"on_each_member's_sign": {"agree": 4, "disagree": 0}, "on_each_pair's_order": {"agree": 5, "disagree": 1}, "mean_difference": -77.2, "mean_absolute_difference_as_percent_of_the_mean_size": 34.6, "mean_absolute_difference_in_changes_between_members_as_percent_of_their_mean_size": 18.2}, "LDA against r²SCAN+rVV10": {"on_each_member's_sign": {"agree": 4, "disagree": 0}, "on_each_pair's_order": {"agree": 6, "disagree": 0}, "mean_difference": -8.5, "mean_absolute_difference_as_percent_of_the_mean_size": 6.1, "mean_absolute_difference_in_changes_between_members_as_percent_of_their_mean_size": 13.4}, "HSE06 against r²SCAN+rVV10": {"on_each_member's_sign": {"agree": 4, "disagree": 0}, "on_each_pair's_order": {"agree": 6, "disagree": 0}, "mean_difference": -97.5, "mean_absolute_difference_as_percent_of_the_mean_size": 43.7, "mean_absolute_difference_in_changes_between_members_as_percent_of_their_mean_size": 15.9}}}]}